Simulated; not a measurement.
{"material": "R-3m MgB₉N(0001) on Fd-3m Ge(100)", "family": "junctions of semiconductors and insulators", "design": {"substrate": "Ge", "film": "MgB9N", "fit": 1}, "method": "One abrupt interface between two stoichiometric slabs in vacuum, at 0 K, with the film strained to the substrate. Indices are on the axes of each space group's standard setting. Each crystal was relaxed beforehand in r²SCAN+rVV10 in VASP. The learned potential PET-MAD ranked its faces and endings, and with D3 chose the arrangement, and but for magnetic metals and some other magnets set the film's thinning and inner displacements and each slab's far face, which DFT holds as they are. r²SCAN+rVV10 in our DFT code (PAW, 480 eV, dipole correction) relaxed up to 6 Å on each side of the interface, and the same atoms of each slab alone, for up to three pairs of endings. The values are those of the pair with the highest work of separation less the cost of its two cuts, which is the potential's less what the bare slabs gain in DFT. Band edges are those of the unstrained bulk crystals in HSE06, plus any spin–orbit shift from r²SCAN in VASP, lined up by the atoms' potentials in each slab's middle, and followed to the interface along any field there.", "check_against_measurements": {"summary": "The valence offsets were compared with published measurements on 103 pairs, whatever face was measured, and the conduction offsets on 40, many of them derived from measured gaps. They were 0.91 and 0.93 eV off (root mean square). Half of the valence offsets were within 0.38 eV, but 19 missed by over 1 eV, and the worst by 3.9 eV. Sorted afterwards, those with a face that is said to be made neutral by a partly filled plane, or with a warning of a field, did no better than predicting no change, and those with a gap of over 6 eV were about 1.2 eV off. The work and the dipole are unchecked. About a fifth of the library was added after this comparison: most of its magnets, ordered alloys and semimetals, every crystal of over 24 atoms, and those with Pr, Nd or a noble gas.", "properties": {"valence offset": {"bar": "missed, with a mean error in a change of 0.92 eV, against a bar of 0.35 and 1.76 for predicting no change", "least_change_taken_as_resolved": "0.95 eV"}, "conduction offset": {"bar": "missed, with a mean error in a change of 0.70 eV, against a bar of 0.35 and 1.42 for predicting no change", "least_change_taken_as_resolved": "0.95 eV"}}}, "known_limit": "Our DFT code often warns that a k-mesh, which is shifted off Γ, lacks the crystal's symmetry. For 107 bulk crystals with that warning, the HSE06 gaps were within 0.1 eV of VASP's. Its effect on the slabs is untested.", "warnings": ["Nothing tests how far the two crystals would react in time, or whether this interface could be grown. Other faces, endings or oxygen contents can give very different values."], "caution": "Some of these results are doubtful; see the notes after them.", "substrate": {"formula": "Ge", "space_group": "Fd-3m", "lattice_lengths_A": [5.658, 5.658, 5.658], "face": "(100)", "cells_in_the_ending": 1, "outer_planes_before_relaxing": "Ge, Ge at 1.4 Å, Ge at 2.8 Å", "hse06_gap_eV": 0.67, "r2scan_rvv10_gap_without_spin_orbit_coupling_eV": 0.44, "spin_orbit_coupling_included": true, "bare_ionisation_energy_eV": 4.5, "bare_electron_affinity_eV": 3.83}, "film": {"formula": "MgB9N", "space_group": "R-3m", "lattice_lengths_A": [5.476, 5.476, 19.963], "face": "(0001)", "cells_in_the_ending": 1, "outer_planes_before_relaxing": "MgB₃, B₃ at 1.4 Å, N at 2.1 Å, B₃ at 2.4 Å", "on_the_relaxed_bare_face": "each element's outermost atom lies at a depth of 0.0 Å for B, 0.1 Å for Mg and 2.1 Å for N", "note": "The lattice lengths are the unstrained crystal's, and the bare levels the strained film's.", "hse06_gap_eV": 2.35, "r2scan_rvv10_gap_without_spin_orbit_coupling_eV": 1.86, "spin_orbit_coupling_included": false, "bare_ionisation_energy_eV": 5.49, "bare_electron_affinity_eV": 3.13}, "fit": "3 cells of MgB₉N(0001) on 5 of Ge(100), with [1-210] along [001], in 80.0 Å² and 288 atoms; the film is strained by +3.3% and −0.6% in the plane and −0.6% along its normal", "values": {"valence_offset_eV": -1.14, "conduction_offset_eV": 0.54, "work_of_separation_J_per_m2": 1.94, "shortest_distance_across_A": 2.01, "interface_dipole_eV": -0.15, "alignment": "straddling (type I), with the lower conduction edge in Ge and the higher valence edge in Ge"}, "standard_errors": {}, "definitions": {"valence_offset_eV": "The film's valence edge less the substrate's.", "conduction_offset_eV": "The film's conduction edge less the substrate's.", "work_of_separation_J_per_m2": "The energy to part the interface into two relaxed slabs, with the film still strained.", "shortest_distance_across_A": "The shortest distance between an atom of the substrate and one of the film.", "interface_dipole_eV": "How far joining raises the film's levels against the substrate's, from where a common vacuum level puts them."}, "search": ["the learned potential PET-MAD, with D3's dispersion, relaxed 32 placings, and has a work of separation of 2.02 J/m² for this one", "Ge ends, before relaxing and in one cell of its face, in Ge, Ge at 1.4 Å, Ge at 2.8 Å", "MgB₉N ends, before relaxing and in one cell of its face, in MgB₃, B₃ at 1.4 Å, N at 2.1 Å, B₃ at 2.4 Å", "the far face of Ge, away from the interface, is capped with hydrogen, which the count of atoms includes"], "other_endings": [], "bonding": "shortest distance across 2.01 Å (B–Ge, the film's atom first); contacts within 1.17 times their covalent radii and 0.7 Å of both atoms' shortest: B–Ge 7.5 per nm² at 2.01–2.36 Å, Mg–Ge 2.5 per nm² at 2.58–2.80 Å", "structure": {"cell_A": [[4.001, 4.001, 0.0], [-12.002, 8.002, 0.0], [0.0, 0.0, 56.0]], "symbols": "Ge Ge Ge Ge Ge Ge Ge Ge Ge Ge Ge Ge Ge Ge Ge Ge H H Ge Ge Ge Ge Ge Ge Ge Ge Ge Ge Ge Ge Ge Ge Ge Ge H H Ge Ge Ge Ge Ge Ge Ge Ge Ge Ge Ge Ge Ge Ge Ge Ge H H Ge Ge Ge Ge Ge Ge Ge Ge Ge Ge Ge Ge Ge Ge Ge Ge H H Ge Ge Ge Ge Ge Ge Ge Ge Ge Ge Ge Ge Ge Ge Ge Ge H H Mg B B B B B B N B B B B B B N B B B B B B Mg Mg B B B B B B N B B B B B B N B B B B B B Mg Mg B B B B B B N B B B B B B N B B B B B B Mg Mg B B B B B B N B B B B B B N B B B B B B Mg Mg B B B B B B N B B B B B B N B B B B B B Mg Mg B B B B B B N B B B B B B N B B B B B B Mg Mg B B B B B B N B B B B B B N B B B B B B Mg Mg B B B B B B N B B B B B B N B B B B B B Mg Mg B B B B B B N B B B B B B N B B B B B B Mg", "substrate_atoms": 90, "positions_from_the_learned_potential_A": [[-8.0, 10.01, 7.8], [-8.0, 8.01, 9.18], [-6.0, 8.01, 10.58], [-6.0, 10.01, 12.01], [-8.0, 10.0, 13.42], [-8.0, 12.0, 14.84], [-10.0, 8.0, 16.25], [-6.0, 10.0, 17.67], [-8.0, 10.0, 19.08], [-8.0, 8.0, 20.49], [-6.0, 8.0, 21.91], [-6.0, 10.0, 23.32], [-8.02, 9.95, 24.77], [-8.08, 7.96, 26.25], [-6.11, 7.92, 27.72], [-6.24, 9.82, 29.31], [-6.81, 10.02, 6.85], [-9.19, 10.01, 6.86], [-4.0, 6.01, 7.8], [-4.0, 4.01, 9.18], [-2.0, 4.01, 10.58], [-2.0, 6.01, 12.01], [-4.0, 6.0, 13.42], [-4.0, 8.0, 14.84], [-6.0, 4.0, 16.25], [-2.0, 6.0, 17.67], [-4.0, 6.0, 19.08], [-4.0, 4.0, 20.49], [-2.0, 4.0, 21.91], [-2.0, 6.0, 23.32], [-4.01, 6.04, 24.78], [-4.05, 3.99, 26.13], [-1.93, 3.93, 27.3], [-1.84, 5.81, 28.77], [-2.81, 6.02, 6.85], [-5.19, 6.01, 6.86], [-8.0, 6.01, 7.8], [-4.0, 8.01, 9.18], [-6.0, 4.01, 10.58], [-6.0, 6.01, 12.01], [-8.0, 6.0, 13.42], [-8.0, 8.0, 14.84], [-6.0, 8.0, 16.25], [-6.0, 6.0, 17.67], [-8.0, 6.0, 19.08], [-4.0, 8.0, 20.49], [-6.0, 4.0, 21.91], [-6.0, 6.0, 23.32], [-8.01, 5.98, 24.79], [-4.05, 8.01, 26.28], [-5.99, 4.0, 27.69], [-5.66, 5.95, 29.17], [-6.81, 6.02, 6.85], [-5.19, 10.01, 6.86], [0.01, 2.01, 7.8], [0.0, 0.01, 9.18], [-10.0, 8.01, 10.58], [2.0, 2.0, 12.01], [-0.0, 2.0, 13.42], [0.0, 4.0, 14.84], [2.0, 4.0, 16.25], [-10.0, 10.0, 17.67], [0.0, 2.0, 19.08], [0.0, 0.0, 20.49], [-10.0, 8.0, 21.91], [-10.0, 10.0, 23.32], [0.03, 1.97, 24.75], [-7.99, 11.94, 26.19], [-10.07, 7.87, 27.72], [1.39, 2.05, 28.8], [1.19, 2.02, 6.85], [-1.19, 2.01, 6.86], [0.01, 6.01, 7.8], [0.0, 4.01, 9.18], [2.0, 4.01, 10.58], [-2.0, 2.0, 12.01], [0.0, 6.0, 13.42], [-4.0, 4.0, 14.84], [-2.0, 4.0, 16.25], [-2.0, 2.0, 17.67], [0.0, 6.0, 19.08], [0.0, 4.0, 20.49], [2.0, 4.0, 21.91], [-2.0, 2.0, 23.32], [-0.01, 6.07, 24.65], [0.09, 4.09, 26.0], [1.99, 4.11, 27.57], [-1.19, 2.21, 28.88], [-2.81, 2.02, 6.85], [-1.19, 6.01, 6.86], [0.41, 2.38, 49.15], [-1.12, 4.29, 49.06], [-2.25, 3.14, 49.09], [-2.65, 4.69, 49.06], [0.1, 4.7, 47.96], [-2.64, 1.95, 47.97], [1.81, 4.26, 47.95], [0.19, 1.88, 47.15], [-1.26, 1.43, 46.89], [0.62, 3.32, 46.84], [-0.09, 6.15, 46.89], [-0.56, 4.51, 46.26], [-2.44, 2.61, 46.27], [-3.05, 5.11, 46.25], [-2.0, 4.06, 45.91], [2.09, 5.25, 45.21], [0.82, 3.98, 45.2], [0.37, 5.7, 45.22], [-0.79, 1.6, 43.98], [0.47, 2.85, 43.98], [-0.44, 6.5, 43.98], [-2.01, 4.08, 43.82], [1.07, 4.99, 42.7], [-4.16, 3.48, 42.54], [-1.41, 6.23, 42.54], [-0.51, 2.57, 42.54], [-3.03, 3.82, 41.31], [-1.76, 5.1, 41.31], [-1.31, 3.38, 41.3], [1.06, 5.0, 40.61], [-0.38, 4.56, 40.28], [-2.49, 2.44, 40.28], [2.11, 3.95, 40.27], [-3.67, 3.63, 39.63], [-1.56, 5.75, 39.63], [-0.84, 2.9, 39.63], [-1.12, 7.19, 39.3], [-1.03, 4.37, 38.6], [-2.3, 3.09, 38.6], [-2.75, 4.81, 38.61], [0.1, 4.71, 37.37], [-2.64, 1.96, 37.37], [1.79, 4.28, 37.37], [-1.12, 7.19, 37.21], [-2.04, 4.11, 36.09], [2.07, 5.26, 35.93], [0.81, 4.01, 35.92], [0.38, 5.69, 35.93], [-0.82, 1.61, 34.7], [0.46, 2.87, 34.71], [-0.42, 6.5, 34.68], [-2.06, 4.12, 33.98], [-3.51, 3.69, 33.63], [-1.6, 5.57, 33.64], [-1.0, 3.06, 33.65], [-1.46, 1.41, 33.03], [0.66, 3.51, 33.04], [0.04, 6.02, 33.01], [1.1, 4.96, 32.73], [-4.17, 3.52, 31.93], [-1.4, 6.2, 31.94], [-0.53, 2.59, 31.97], [-2.85, 3.85, 30.99], [-1.64, 5.08, 30.62], [-1.34, 3.33, 30.68], [0.9, 4.51, 30.7], [-6.26, 9.05, 49.15], [-7.79, 10.96, 49.06], [-8.92, 9.8, 49.09], [2.68, 3.36, 49.06], [-10.57, 7.37, 47.96], [-9.31, 8.61, 47.97], [-8.86, 6.92, 47.95], [-6.48, 8.55, 47.15], [-7.93, 8.1, 46.89], [-6.04, 9.99, 46.84], [-10.76, 8.82, 46.89], [-7.23, 11.17, 46.26], [-9.11, 9.28, 46.27], [2.29, 3.78, 46.25], [-8.67, 10.73, 45.91], [-8.58, 7.91, 45.21], [-9.85, 6.65, 45.2], [-10.3, 8.36, 45.22], [-7.46, 8.27, 43.98], [-6.2, 9.52, 43.98], [0.9, 1.17, 43.98], [-8.68, 10.75, 43.82], [-9.6, 7.66, 42.7], [1.18, 2.14, 42.54], [-0.08, 0.89, 42.54], [-7.18, 9.24, 42.54], [2.3, 2.49, 41.31], [3.58, 3.76, 41.31], [-7.98, 10.04, 41.3], [-9.61, 7.67, 40.61], [-7.05, 11.23, 40.28], [-9.16, 9.11, 40.28], [-8.55, 6.62, 40.27], [1.66, 2.29, 39.63], [-0.23, 0.41, 39.63], [-7.5, 9.57, 39.63], [0.22, 1.85, 39.3], [-7.69, 11.03, 38.6], [-8.97, 9.76, 38.6], [2.59, 3.48, 38.61], [-10.57, 7.38, 37.37], [-9.31, 8.63, 37.37], [-8.88, 6.95, 37.37], [0.21, 1.86, 37.21], [-8.71, 10.77, 36.09], [-8.6, 7.92, 35.93], [-9.86, 6.67, 35.92], [-10.29, 8.35, 35.93], [-7.47, 8.28, 34.72], [-6.21, 9.55, 34.71], [0.9, 1.16, 34.7], [-8.73, 10.79, 34.01], [1.83, 2.34, 33.66], [-0.29, 0.23, 33.66], [-7.68, 9.74, 33.68], [-8.13, 8.09, 33.07], [-6.02, 10.2, 33.03], [-10.63, 8.68, 33.04], [-9.57, 7.64, 32.76], [1.22, 2.11, 31.96], [-0.09, 0.87, 31.97], [-7.23, 9.29, 32.01], [2.33, 2.4, 30.62], [3.5, 3.59, 30.96], [-7.91, 10.08, 30.63], [-9.1, 7.96, 30.74], [-4.93, 3.71, 49.15], [-6.45, 5.62, 49.06], [-3.58, 8.47, 49.09], [-7.99, 6.03, 49.06], [-5.23, 6.04, 47.96], [-3.97, 7.28, 47.97], [-3.53, 5.59, 47.95], [-1.15, 7.21, 47.15], [-2.6, 6.77, 46.89], [-4.71, 4.66, 46.84], [-5.43, 7.49, 46.89], [-5.89, 5.84, 46.26], [-3.78, 7.95, 46.27], [-8.38, 6.45, 46.25], [-7.33, 5.39, 45.91], [-3.24, 6.58, 45.21], [-4.51, 5.31, 45.2], [-4.96, 7.03, 45.22], [-2.12, 6.94, 43.98], [-4.87, 4.18, 43.98], [-5.77, 7.84, 43.98], [-7.35, 5.42, 43.82], [-4.27, 6.33, 42.7], [-5.49, 8.81, 42.54], [-6.75, 7.56, 42.54], [-5.84, 3.91, 42.54], [-4.36, 9.16, 41.31], [-7.09, 6.43, 41.31], [-6.64, 4.71, 41.3], [-4.27, 6.34, 40.61], [-5.72, 5.9, 40.28], [-3.83, 7.78, 40.28], [-3.22, 5.29, 40.27], [-5.01, 8.96, 39.63], [-6.9, 7.08, 39.63], [-6.17, 4.23, 39.63], [-6.45, 8.52, 39.3], [-6.36, 5.7, 38.6], [-3.63, 8.42, 38.6], [-8.08, 6.15, 38.61], [-5.23, 6.05, 37.37], [-3.98, 7.29, 37.37], [-3.55, 5.62, 37.37], [-6.46, 8.53, 37.21], [-7.38, 5.44, 36.09], [-3.27, 6.59, 35.93], [-4.52, 5.34, 35.92], [-4.95, 7.02, 35.93], [-2.14, 6.95, 34.7], [-4.88, 4.22, 34.68], [-5.76, 7.83, 34.69], [-7.4, 5.46, 33.99], [-4.84, 9.01, 33.65], [-6.95, 6.9, 33.65], [-6.34, 4.41, 33.64], [-2.79, 6.75, 33.04], [-4.7, 4.88, 32.99], [-5.29, 7.37, 33.01], [-4.24, 6.32, 32.75], [-5.5, 8.83, 31.98], [-6.76, 7.57, 31.97], [-5.91, 3.96, 31.92], [-4.51, 9.33, 30.67], [-7.17, 6.4, 30.81], [-6.89, 4.81, 30.74], [-3.7, 6.57, 30.74]], "relaxed_positions_A": [[-8.0, 10.01, 7.8], [-8.0, 8.01, 9.18], [-6.0, 8.01, 10.58], [-6.0, 10.01, 12.01], [-8.0, 10.0, 13.42], [-8.0, 12.0, 14.84], [-10.0, 8.0, 16.25], [-6.0, 10.0, 17.67], [-8.0, 10.0, 19.08], [-8.0, 8.0, 20.49], [-6.0, 8.0, 21.91], [-6.0, 10.0, 23.32], [-8.01, 9.96, 24.75], [-8.03, 8.0, 26.25], [-6.05, 7.96, 27.75], [-6.26, 9.94, 29.29], [-6.81, 10.02, 6.85], [-9.19, 10.01, 6.86], [-4.0, 6.01, 7.8], [-4.0, 4.01, 9.18], [-2.0, 4.01, 10.58], [-2.0, 6.01, 12.01], [-4.0, 6.0, 13.42], [-4.0, 8.0, 14.84], [-6.0, 4.0, 16.25], [-2.0, 6.0, 17.67], [-4.0, 6.0, 19.08], [-4.0, 4.0, 20.49], [-2.0, 4.0, 21.91], [-2.0, 6.0, 23.32], [-4.01, 6.04, 24.77], [-4.06, 3.99, 26.11], [-1.93, 3.88, 27.28], [-1.9, 5.76, 28.76], [-2.81, 6.02, 6.85], [-5.19, 6.01, 6.86], [-8.0, 6.01, 7.8], [-4.0, 8.01, 9.18], [-6.0, 4.01, 10.58], [-6.0, 6.01, 12.01], [-8.0, 6.0, 13.42], [-8.0, 8.0, 14.84], [-6.0, 8.0, 16.25], [-6.0, 6.0, 17.67], [-8.0, 6.0, 19.08], [-4.0, 8.0, 20.49], [-6.0, 4.0, 21.91], [-6.0, 6.0, 23.32], [-8.0, 6.0, 24.79], [-4.03, 8.01, 26.27], [-5.99, 3.98, 27.69], [-5.64, 5.94, 29.13], [-6.81, 6.02, 6.85], [-5.19, 10.01, 6.86], [0.01, 2.01, 7.8], [0.0, 0.01, 9.18], [-10.0, 8.01, 10.58], [2.0, 2.0, 12.01], [0.0, 2.0, 13.42], [0.0, 4.0, 14.84], [2.0, 4.0, 16.25], [-10.0, 10.0, 17.67], [0.0, 2.0, 19.08], [0.0, 0.0, 20.49], [-10.0, 8.0, 21.91], [-10.0, 10.0, 23.32], [0.03, 1.99, 24.73], [-7.98, 11.97, 26.14], [-10.05, 7.91, 27.65], [1.43, 2.06, 28.78], [1.19, 2.02, 6.85], [-1.19, 2.01, 6.86], [0.01, 6.01, 7.8], [0.0, 4.01, 9.18], [2.0, 4.01, 10.58], [-2.0, 2.0, 12.01], [0.0, 6.0, 13.42], [-4.0, 4.0, 14.84], [-2.0, 4.0, 16.25], [-2.0, 2.0, 17.67], [0.0, 6.0, 19.08], [0.0, 4.0, 20.49], [2.0, 4.0, 21.91], [-2.0, 2.0, 23.32], [-0.01, 6.07, 24.65], [0.09, 4.1, 26.0], [2.02, 4.09, 27.53], [-1.18, 2.17, 28.86], [-2.81, 2.02, 6.85], [-1.19, 6.01, 6.86], [0.4, 2.35, 49.14], [-1.13, 4.26, 49.06], [-2.26, 3.1, 49.09], [-2.67, 4.66, 49.05], [0.09, 4.67, 47.96], [-2.65, 1.91, 47.96], [1.8, 4.22, 47.94], [0.17, 1.85, 47.14], [-1.27, 1.4, 46.88], [0.61, 3.29, 46.84], [-0.11, 6.12, 46.88], [-0.57, 4.47, 46.25], [-2.45, 2.58, 46.26], [-3.06, 5.08, 46.25], [-2.01, 4.02, 45.91], [2.08, 5.21, 45.2], [0.81, 3.95, 45.19], [0.36, 5.66, 45.21], [-0.8, 1.57, 43.97], [0.46, 2.82, 43.97], [-0.45, 6.47, 43.97], [-2.03, 4.05, 43.81], [1.05, 4.96, 42.7], [-4.17, 3.44, 42.53], [-1.42, 6.19, 42.53], [-0.52, 2.54, 42.54], [-3.04, 3.79, 41.3], [-1.77, 5.07, 41.3], [-1.32, 3.34, 41.29], [1.05, 4.97, 40.6], [-0.39, 4.53, 40.27], [-2.51, 2.41, 40.27], [2.1, 3.92, 40.27], [-3.69, 3.59, 39.63], [-1.58, 5.71, 39.62], [-0.85, 2.87, 39.63], [-1.13, 7.15, 39.29], [-1.04, 4.33, 38.59], [-2.31, 3.06, 38.59], [-2.76, 4.78, 38.6], [0.09, 4.68, 37.36], [-2.66, 1.93, 37.36], [1.77, 4.25, 37.36], [-1.14, 7.16, 37.2], [-2.06, 4.07, 36.08], [2.05, 5.22, 35.92], [0.8, 3.97, 35.92], [0.37, 5.65, 35.92], [-0.83, 1.58, 34.7], [0.44, 2.84, 34.7], [-0.43, 6.47, 34.67], [-2.07, 4.1, 33.98], [-3.52, 3.66, 33.64], [-1.62, 5.55, 33.65], [-1.01, 3.04, 33.66], [-1.48, 1.39, 33.03], [0.65, 3.49, 33.04], [0.03, 6.0, 33.01], [1.08, 4.94, 32.73], [-4.17, 3.49, 31.94], [-1.42, 6.17, 31.95], [-0.54, 2.58, 31.99], [-2.83, 3.78, 30.99], [-1.65, 5.06, 30.63], [-1.33, 3.27, 30.65], [0.95, 4.52, 30.69], [-6.27, 9.01, 49.14], [-7.8, 10.93, 49.06], [-8.93, 9.77, 49.09], [2.67, 3.33, 49.05], [-10.58, 7.34, 47.96], [-9.32, 8.58, 47.96], [-8.87, 6.89, 47.94], [-6.49, 8.51, 47.14], [-7.94, 8.07, 46.88], [-6.06, 9.96, 46.84], [-10.77, 8.79, 46.88], [-7.24, 11.14, 46.25], [-9.12, 9.25, 46.26], [2.27, 3.75, 46.25], [-8.68, 10.69, 45.91], [-8.59, 7.88, 45.2], [-9.86, 6.61, 45.19], [-10.31, 8.33, 45.21], [-7.47, 8.24, 43.97], [-6.21, 9.48, 43.97], [0.89, 1.14, 43.97], [-8.69, 10.72, 43.81], [-9.61, 7.63, 42.7], [1.17, 2.11, 42.53], [-0.09, 0.86, 42.53], [-7.19, 9.21, 42.54], [2.29, 2.46, 41.3], [3.56, 3.73, 41.3], [-7.99, 10.01, 41.29], [-9.62, 7.64, 40.6], [-7.06, 11.2, 40.27], [-9.17, 9.08, 40.27], [-8.57, 6.59, 40.27], [1.65, 2.26, 39.63], [-0.24, 0.38, 39.62], [-7.52, 9.54, 39.63], [0.2, 1.82, 39.29], [-7.71, 11.0, 38.59], [-8.98, 9.72, 38.59], [2.57, 3.45, 38.6], [-10.58, 7.35, 37.36], [-9.32, 8.6, 37.36], [-8.89, 6.92, 37.36], [0.2, 1.83, 37.2], [-8.73, 10.74, 36.08], [-8.61, 7.89, 35.92], [-9.87, 6.64, 35.92], [-10.3, 8.32, 35.92], [-7.49, 8.24, 34.7], [-6.22, 9.51, 34.69], [0.89, 1.13, 34.69], [-8.74, 10.76, 34.01], [1.82, 2.31, 33.67], [-0.29, 0.2, 33.66], [-7.69, 9.71, 33.67], [-8.15, 8.05, 33.06], [-6.04, 10.17, 33.02], [-10.64, 8.66, 33.04], [-9.59, 7.61, 32.75], [1.22, 2.1, 31.98], [-0.1, 0.86, 31.98], [-7.25, 9.26, 32.0], [2.29, 2.45, 30.62], [3.42, 3.63, 30.94], [-7.89, 10.11, 30.66], [-9.18, 8.07, 30.77], [-4.94, 3.68, 49.14], [-6.47, 5.59, 49.06], [-3.6, 8.44, 49.09], [-8.0, 5.99, 49.05], [-5.25, 6.0, 47.96], [-3.98, 7.25, 47.96], [-3.54, 5.56, 47.94], [-1.16, 7.18, 47.14], [-2.61, 6.74, 46.88], [-4.72, 4.62, 46.84], [-5.44, 7.45, 46.88], [-5.9, 5.81, 46.25], [-3.79, 7.91, 46.26], [-8.39, 6.41, 46.25], [-7.35, 5.36, 45.91], [-3.25, 6.55, 45.2], [-4.52, 5.28, 45.19], [-4.98, 7.0, 45.21], [-2.13, 6.9, 43.97], [-4.88, 4.15, 43.97], [-5.78, 7.81, 43.97], [-7.36, 5.38, 43.81], [-4.28, 6.29, 42.7], [-5.5, 8.78, 42.53], [-6.76, 7.53, 42.53], [-5.86, 3.87, 42.54], [-4.38, 9.13, 41.3], [-7.1, 6.4, 41.3], [-6.65, 4.68, 41.29], [-4.28, 6.3, 40.6], [-5.73, 5.86, 40.27], [-3.84, 7.74, 40.27], [-3.23, 5.26, 40.27], [-5.02, 8.93, 39.63], [-6.91, 7.05, 39.62], [-6.18, 4.2, 39.63], [-6.46, 8.49, 39.29], [-6.37, 5.67, 38.59], [-3.64, 8.39, 38.59], [-8.1, 6.11, 38.6], [-5.25, 6.01, 37.36], [-3.99, 7.26, 37.36], [-3.56, 5.58, 37.36], [-6.47, 8.49, 37.2], [-7.39, 5.41, 36.08], [-3.28, 6.56, 35.92], [-4.54, 5.31, 35.92], [-4.97, 6.99, 35.92], [-2.15, 6.92, 34.69], [-4.89, 4.19, 34.68], [-5.78, 7.78, 34.68], [-7.42, 5.42, 33.98], [-4.86, 8.98, 33.64], [-6.97, 6.86, 33.65], [-6.36, 4.38, 33.64], [-2.8, 6.72, 33.03], [-4.71, 4.85, 33.0], [-5.31, 7.32, 33.0], [-4.25, 6.28, 32.73], [-5.53, 8.78, 31.97], [-6.8, 7.54, 31.95], [-5.92, 3.94, 31.93], [-4.51, 9.21, 30.68], [-7.1, 6.34, 30.77], [-6.95, 4.71, 30.72], [-3.71, 6.49, 30.75]], "largest_force_eV_per_A": 0.069}, "notes_on_the_results": {"warnings": ["Alone, the slab of MgB₉N carries a field, by which its bare levels were moved 0.16 eV.", "Alone, the slab of MgB₉N has states deep in its gap, as a face that isn't fully reconstructed does. Its bare levels, the dipole and the work may therefore be far from a real surface's, and so may the line-up where the crystals hardly bond.", "The joined cell has next to no gap in r²SCAN, so the offsets depend on how the states there are filled.", "Alone, the slab of Ge has rearranged, moving an atom of Ge by 1.2 Å. Its bare levels are that slab's, and the work is measured against it."]}, "run_times": ["structure search with the learned potential PET-MAD and D3 (288 atoms): 734 s on 16 vCPUs (AMD EPYC).", "r²SCAN+rVV10 potentials and edges of a bulk crystal in our DFT code, 2 runs (2 to 22 atoms): 3 to 4 s each on 16 vCPUs (AMD EPYC).", "HSE06 band edges of a bulk crystal in our DFT code, 2 runs (2 to 22 atoms): 4 to 10 s each on 16 vCPUs (AMD EPYC, Intel Xeon).", "r²SCAN+rVV10 relaxation of a slab in our DFT code, 4 runs (90 to 288 atoms): 165 to 1,779 s each on 16 vCPUs (AMD EPYC, Intel Xeon).", "r²SCAN+rVV10 single point of a slab in our DFT code, 3 runs (90 to 288 atoms): 73 to 367 s each on 16 vCPUs (AMD EPYC, Intel Xeon)."]}